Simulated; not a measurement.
{"formula": "Hf4Rh7Sn6", "space_group": "Im-3m", "property": "orbital make-up of the electronic states", "method": {"name": "r²SCAN, with Löwdin's projections of the states", "program": "our DFT code", "known_error": "In our tests on 61 crystals, our DFT code and VASP agreed within 0.05 eV on a centre and 1 point on a share nine times in ten, but another choice of orbitals often changes a share by 10 to 60% of itself, and typically moves a centre by 0.1 eV, or by 0.3 for an early metal's d and 0.7 for a metal's p."}, "notes": ["Our DFT code projects the states on free atoms' orbitals, made orthogonal by Löwdin's method, and our own script averages over energy, so counts and shares are approximate.", "A shell's centre is the mean energy of the middle 80% of its filled states, over all its element's atoms, and its marks are the means around their 10% and 90% points. Its count includes its share of the bonds, so a formally empty shell has one too.", "Energies are from the Fermi level, and states are counted down to −12 eV, or −17 for Hf 5d, Sn 5s and Sn 5p. A shell may have gaps between its marks, so its centre is a mean and needn't be a level. Weight in a distant band can pull a mark far out, and the centre too.", "Densities of states are of both spins, and are converged to about 5%, except beside narrow peaks and in dips. Those at the Fermi level are averaged over about 0.1 eV, so beside a steep edge they take in its tail.", "The rest of the states lies in shells that aren't named, such as most elements' outer s, or in no orbital, as between the atoms. Most metals' empty p shells aren't projected on, so their neighbours' counts and shares take in part of that weight.", "These states are calculated without spin–orbit coupling, which would split Hf 5d and Sn 5p."], "values": {"filled_shells": {"Hf 5d": {"electrons_per_atom": 2.9, "centre_eV": -2.97, "lower_mark_eV": -6.7, "upper_mark_eV": -0.6}, "Rh 4d": {"electrons_per_atom": 8.4, "centre_eV": -3.04, "lower_mark_eV": -5.0, "upper_mark_eV": -1.4}, "Sn 5s": {"electrons_per_atom": 1.3, "centre_eV": -8.67, "lower_mark_eV": -10.3, "upper_mark_eV": -4.1}, "Sn 5p": {"electrons_per_atom": 2.8, "centre_eV": -3.94, "lower_mark_eV": -6.7, "upper_mark_eV": -1.4}}, "states_at_the_fermi_level_per_eV_per_atom": 0.41, "mean_states_per_eV_per_atom_in_ranges_from_the_fermi_level": {"−1.5 to 0 eV": 0.44, "−0.3 to 0 eV": 0.2, "0 to 0.3 eV": 0.63, "0 to 1.5 eV": 0.65}, "shares_at_the_fermi_level_percent": {"Rh 4d": 50, "Hf 5d": 34, "Sn 5p": 9, "Sn 5s": 5, "the rest": 2}, "states_at_the_fermi_level_per_eV_per_atom_of_its_element": {"Hf 5d": 0.6, "Rh 4d": 0.5, "Sn 5s": 0.055, "Sn 5p": 0.1}}, "structure": {"cell": {"a": 8.504}, "sites": [["Hf", "8c", 0.25, 0.25, 0.25], ["Rh", "2a", 0, 0, 0], ["Rh", "12d", 0.25, 0, 0.5], ["Sn", "12e", 0.3114, 0, 0]], "relaxed_in": "r²SCAN", "starting_structure": "a guess, made by putting other elements into a known structure and scaling its cell"}, "ground_state": {"method": "r²SCAN", "program": "our DFT code", "energy_above_hull_meV_per_atom": 142, "magnetic_order": "none"}, "notes_on_the_results": {"notes": ["Within 1.5 eV of the Fermi level the density of states, per eV and atom and averaged over about 0.1 eV, is highest (1.11) at +0.60 eV. It stays above half of that from +0.08 to +1.03 eV. Within 1.5 eV of the Fermi level it is lowest (0.094) at −0.25 eV."]}, "run_times": {"this_property": ["Our DFT code, r²SCAN single point with density of states (17 atoms, 6×6×6 k-mesh, 11×11×11 k-mesh for the density of states): 23 s on 16 vCPUs (Intel Xeon)."]}}